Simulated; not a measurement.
{"material": "F-43m TaRuSb(110) on P6₃/mmc BN(0001)", "family": "junctions of semiconductors and insulators", "design": {"substrate": "BN", "film": "TaRuSb", "fit": 1}, "method": "One abrupt interface between two stoichiometric slabs in vacuum, at 0 K, with the film strained to the substrate. Indices are on the axes of each space group's standard setting. Each crystal was relaxed beforehand in r²SCAN+rVV10 in VASP. The learned potential PET-MAD ranked its faces and endings, and with D3 chose the arrangement, and but for magnetic metals and some other magnets set the film's thinning and inner displacements and each slab's far face, which DFT holds as they are. r²SCAN+rVV10 in our DFT code (PAW, 480 eV, dipole correction) relaxed up to 6 Å on each side of the interface, and the same atoms of each slab alone, for up to three pairs of endings. The values are those of the pair with the highest work of separation less the cost of its two cuts, which is the potential's less what the bare slabs gain in DFT. Band edges are those of the unstrained bulk crystals in HSE06, plus any spin–orbit shift from r²SCAN in VASP, lined up by the atoms' potentials in each slab's middle, and followed to the interface along any field there.", "check_against_measurements": {"summary": "The valence offsets were compared with published measurements on 103 pairs, whatever face was measured, and the conduction offsets on 40, many of them derived from measured gaps. They were 0.91 and 0.93 eV off (root mean square). Half of the valence offsets were within 0.38 eV, but 19 missed by over 1 eV, and the worst by 3.9 eV. Sorted afterwards, those with a face that is said to be made neutral by a partly filled plane, or with a warning of a field, did no better than predicting no change, and those with a gap of over 6 eV were about 1.2 eV off. The work and the dipole are unchecked. About a fifth of the library was added after this comparison: most of its magnets, ordered alloys and semimetals, every crystal of over 24 atoms, and those with Pr, Nd or a noble gas.", "properties": {"valence offset": {"bar": "missed, with a mean error in a change of 0.92 eV, against a bar of 0.35 and 1.76 for predicting no change", "least_change_taken_as_resolved": "0.95 eV"}, "conduction offset": {"bar": "missed, with a mean error in a change of 0.70 eV, against a bar of 0.35 and 1.42 for predicting no change", "least_change_taken_as_resolved": "0.95 eV"}}}, "known_limit": "Our DFT code often warns that a k-mesh, which is shifted off Γ, lacks the crystal's symmetry. For 107 bulk crystals with that warning, the HSE06 gaps were within 0.1 eV of VASP's. Its effect on the slabs is untested.", "warnings": ["Nothing tests how far the two crystals would react in time, or whether this interface could be grown. Other faces, endings or oxygen contents can give very different values."], "caution": "Some of these results are doubtful; see the notes after them.", "substrate": {"formula": "BN", "space_group": "P6_3/mmc", "lattice_lengths_A": [2.502, 2.502, 6.471], "face": "(0001)", "cells_in_the_ending": 1, "outer_planes_before_relaxing": "BN, BN at 3.2 Å", "on_the_relaxed_bare_face": "each element's outermost atom lies at a depth of 0.0 Å for N and 0.0 Å for B", "hse06_gap_eV": 5.52, "r2scan_rvv10_gap_without_spin_orbit_coupling_eV": 4.72, "spin_orbit_coupling_included": false, "bare_ionisation_energy_eV": 6.64, "bare_electron_affinity_eV": 1.13}, "film": {"formula": "TaRuSb", "space_group": "F-43m", "lattice_lengths_A": [6.141, 6.141, 6.141], "face": "(110)", "cells_in_the_ending": 1, "outer_planes_before_relaxing": "TaRuSb, TaRuSb at 2.2 Å", "on_the_relaxed_bare_face": "each element's outermost atom lies at a depth of 0.0 Å for Sb, 0.3 Å for Ru and 0.4 Å for Ta", "note": "The lattice lengths are the unstrained crystal's, and the bare levels the strained film's.", "hse06_gap_eV": 1.25, "r2scan_rvv10_gap_without_spin_orbit_coupling_eV": 0.86, "spin_orbit_coupling_included": true, "bare_ionisation_energy_eV": 4.77, "bare_electron_affinity_eV": 3.52}, "fit": "2 cells of TaRuSb(110) on 10 of BN(0001), with [1-10] along [1-100], in 54.2 Å² and 186 atoms; the film is strained by +1.9% and −0.2% in the plane and −0.7% along its normal", "values": {"valence_offset_eV": 2.66, "conduction_offset_eV": -1.61, "work_of_separation_J_per_m2": 0.48, "shortest_distance_across_A": 2.39, "interface_dipole_eV": 0.79, "alignment": "straddling (type I), with the lower conduction edge in TaRuSb and the higher valence edge in TaRuSb"}, "standard_errors": {}, "definitions": {"valence_offset_eV": "The film's valence edge less the substrate's.", "conduction_offset_eV": "The film's conduction edge less the substrate's.", "work_of_separation_J_per_m2": "The energy to part the interface into two relaxed slabs, with the film still strained.", "shortest_distance_across_A": "The shortest distance between an atom of the substrate and one of the film.", "interface_dipole_eV": "How far joining raises the film's levels against the substrate's, from where a common vacuum level puts them."}, "search": ["the learned potential PET-MAD, with D3's dispersion, relaxed 32 placings, and has a work of separation of 0.42 J/m² for this one", "BN ends, before relaxing and in one cell of its face, in BN, BN at 3.2 Å", "TaRuSb ends, before relaxing and in one cell of its face, in TaRuSb, TaRuSb at 2.2 Å"], "other_endings": [], "bonding": "shortest distance across 2.39 Å (Ta–N, the film's atom first); contacts within 1.17 times their covalent radii and 0.7 Å of both atoms' shortest: Ta–N 1.8 per nm² at 2.39 Å, Ru–N 1.8 per nm² at 2.42 Å, Ta–B 3.7 per nm² at 2.85–2.97 Å", "structure": {"cell_A": [[0.0, 4.334, 0.0], [-12.511, 0.0, 0.0], [0.0, 0.0, 56.0]], "symbols": "B N B N B N B N B N B N B N B N B N B N B N B N B N B N B N B N B N B N B N B N B N B N B N B N B N B N B N B N B N B N B N B N B N B N B N B N B N B N B N B N B N B N B N B N B N B N B N B N B N B N B N B N B N B N B N B N B N B N B N B N Ta Ru Sb Ta Ru Sb Ta Ru Sb Ta Ru Sb Ta Ru Sb Ta Ru Sb Ta Ru Sb Ta Ru Sb Ta Ru Sb Ta Ru Sb Ta Ru Sb Ta Ru Sb Ta Ru Sb Ta Ru Sb Ta Ru Sb Ta Ru Sb Ta Ru Sb Ta Ru Sb Ta Ru Sb Ta Ru Sb Ta Ru Sb Ta Ru Sb", "substrate_atoms": 120, "positions_from_the_learned_potential_A": [[-9.99, 1.44, 7.27], [-8.74, 0.72, 7.27], [-8.77, 0.71, 10.59], [-10.02, 1.44, 10.59], [-10.01, 1.44, 13.96], [-8.76, 0.72, 13.96], [-8.76, 0.72, 17.2], [-10.01, 1.44, 17.2], [-10.01, 1.44, 20.54], [-8.76, 0.72, 20.58], [-8.8, 0.72, 24.11], [-10.03, 1.44, 23.87], [-11.24, 3.61, 7.27], [-9.99, 2.89, 7.27], [-10.02, 2.88, 10.59], [-11.27, 3.6, 10.59], [-11.26, 3.61, 13.96], [-10.01, 2.89, 13.96], [-10.01, 2.89, 17.2], [-11.26, 3.61, 17.2], [-11.27, 3.61, 20.51], [-10.01, 2.89, 20.55], [-10.03, 2.89, 23.87], [-11.29, 3.61, 23.75], [-7.49, 1.44, 7.27], [-6.24, 0.72, 7.27], [-6.27, 0.71, 10.59], [-7.52, 1.44, 10.59], [-7.51, 1.44, 13.96], [-6.26, 0.72, 13.96], [-6.26, 0.72, 17.2], [-7.51, 1.44, 17.2], [-7.51, 1.44, 20.61], [-6.26, 0.72, 20.62], [-6.27, 0.75, 24.61], [-7.58, 1.45, 24.47], [-8.74, 3.61, 7.27], [-7.49, 2.89, 7.27], [-7.52, 2.88, 10.59], [-8.77, 3.6, 10.59], [-8.76, 3.61, 13.96], [-7.51, 2.89, 13.96], [-7.51, 2.89, 17.2], [-8.76, 3.61, 17.2], [-8.76, 3.61, 20.58], [-7.51, 2.89, 20.61], [-7.56, 2.9, 24.4], [-8.76, 3.61, 24.01], [-4.99, 1.44, 7.27], [-3.74, 0.72, 7.27], [-3.76, 0.71, 10.59], [-5.01, 1.44, 10.59], [-5.0, 1.44, 13.96], [-3.75, 0.72, 13.96], [-3.75, 0.72, 17.2], [-5.0, 1.44, 17.2], [-5.01, 1.44, 20.58], [-3.76, 0.72, 20.55], [-3.8, 0.72, 23.96], [-5.03, 1.45, 24.27], [-6.24, 3.61, 7.27], [-4.99, 2.89, 7.27], [-5.01, 2.88, 10.59], [-6.27, 3.6, 10.59], [-6.26, 3.61, 13.96], [-5.0, 2.89, 13.96], [-5.0, 2.89, 17.2], [-6.26, 3.61, 17.2], [-6.26, 3.61, 20.61], [-5.01, 2.89, 20.59], [-5.0, 2.88, 24.26], [-6.26, 3.6, 24.63], [-2.49, 1.44, 7.27], [-1.23, 0.72, 7.27], [-1.26, 0.71, 10.59], [-2.51, 1.44, 10.59], [-2.5, 1.44, 13.96], [-1.25, 0.72, 13.96], [-1.25, 0.72, 17.2], [-2.5, 1.44, 17.2], [-2.51, 1.44, 20.51], [-1.26, 0.72, 20.49], [-1.3, 0.72, 23.71], [-2.56, 1.44, 23.76], [-3.74, 3.61, 7.27], [-2.49, 2.89, 7.27], [-2.51, 2.88, 10.59], [-3.76, 3.6, 10.59], [-3.75, 3.61, 13.96], [-2.5, 2.89, 13.96], [-2.5, 2.89, 17.2], [-3.75, 3.61, 17.2], [-3.76, 3.61, 20.55], [-2.51, 2.89, 20.51], [-2.56, 2.89, 23.76], [-3.82, 3.61, 23.88], [-12.49, 1.44, 7.27], [-11.24, 0.72, 7.27], [-11.27, 0.71, 10.59], [-0.01, 1.44, 10.59], [0.0, 1.44, 13.96], [-11.26, 0.72, 13.96], [-11.26, 0.72, 17.2], [0.0, 1.44, 17.2], [-0.01, 1.44, 20.5], [-11.26, 0.72, 20.51], [-11.29, 0.72, 23.76], [-0.04, 1.44, 23.68], [-1.23, 3.61, 7.27], [-12.49, 2.89, 7.27], [-0.01, 2.88, 10.59], [-1.26, 3.6, 10.59], [-1.25, 3.61, 13.96], [0.0, 2.89, 13.96], [0.0, 2.89, 17.2], [-1.25, 3.61, 17.2], [-1.26, 3.61, 20.5], [-0.0, 2.89, 20.49], [-0.04, 2.89, 23.7], [-1.3, 3.61, 23.7], [-6.21, 3.57, 48.42], [-1.47, 1.4, 48.41], [-3.19, 3.57, 48.73], [-3.07, 1.4, 46.47], [-4.7, 3.57, 46.4], [-6.19, 1.4, 46.33], [-6.23, 3.57, 44.22], [-1.52, 1.4, 44.23], [-3.08, 3.57, 44.27], [-3.09, 1.4, 42.1], [-4.65, 3.57, 42.1], [-6.21, 1.4, 42.1], [-6.21, 3.57, 39.95], [-1.52, 1.4, 39.95], [-3.08, 3.57, 39.94], [-3.09, 1.4, 37.79], [-4.65, 3.57, 37.79], [-6.21, 1.4, 37.79], [-6.21, 3.57, 35.64], [-1.52, 1.4, 35.64], [-3.08, 3.57, 35.63], [-3.09, 1.4, 33.48], [-4.65, 3.57, 33.48], [-6.21, 1.4, 33.48], [-6.21, 3.57, 31.31], [-1.53, 1.4, 31.36], [-3.09, 3.57, 31.32], [-3.07, 1.4, 29.17], [-4.67, 3.57, 29.18], [-6.2, 1.41, 29.14], [-6.2, 3.58, 26.98], [-1.4, 1.39, 27.21], [-3.1, 3.55, 27.0], [-12.47, 3.57, 48.42], [-7.73, 1.4, 48.41], [-9.45, 3.57, 48.73], [-9.32, 1.4, 46.47], [-10.95, 3.57, 46.4], [-12.45, 1.4, 46.33], [-12.48, 3.57, 44.22], [-7.77, 1.4, 44.23], [-9.34, 3.57, 44.27], [-9.34, 1.4, 42.1], [-10.9, 3.57, 42.1], [-12.46, 1.4, 42.1], [-12.47, 3.57, 39.95], [-7.78, 1.4, 39.95], [-9.33, 3.57, 39.94], [-9.34, 1.4, 37.79], [-10.9, 3.57, 37.79], [-12.46, 1.4, 37.79], [-12.47, 3.57, 35.64], [-7.78, 1.4, 35.64], [-9.33, 3.57, 35.63], [-9.34, 1.4, 33.48], [-10.9, 3.57, 33.48], [-12.46, 1.4, 33.48], [-12.48, 3.56, 31.38], [-7.76, 1.4, 31.3], [-9.31, 3.57, 31.35], [-9.29, 1.41, 29.16], [-10.91, 3.56, 29.26], [-12.4, 1.39, 29.29], [-12.45, 3.55, 27.22], [-7.63, 1.43, 26.92], [-9.44, 3.58, 27.02]], "relaxed_positions_A": [[-9.99, 1.44, 7.27], [-8.74, 0.72, 7.27], [-8.77, 0.71, 10.59], [-10.02, 1.44, 10.59], [-10.01, 1.44, 13.96], [-8.76, 0.72, 13.96], [-8.76, 0.72, 17.2], [-10.01, 1.44, 17.2], [-10.01, 1.44, 20.52], [-8.76, 0.71, 20.56], [-8.78, 0.71, 24.1], [-10.0, 1.44, 23.83], [-11.24, 3.61, 7.27], [-9.99, 2.89, 7.27], [-10.02, 2.88, 10.59], [-11.27, 3.6, 10.59], [-11.26, 3.61, 13.96], [-10.01, 2.89, 13.96], [-10.01, 2.89, 17.2], [-11.26, 3.61, 17.2], [-11.26, 3.6, 20.48], [-10.01, 2.88, 20.52], [-10.0, 2.89, 23.83], [-11.26, 3.61, 23.69], [-7.49, 1.44, 7.27], [-6.24, 0.72, 7.27], [-6.27, 0.71, 10.59], [-7.52, 1.44, 10.59], [-7.51, 1.44, 13.96], [-6.26, 0.72, 13.96], [-6.26, 0.72, 17.2], [-7.51, 1.44, 17.2], [-7.51, 1.44, 20.59], [-6.26, 0.71, 20.6], [-6.25, 0.75, 24.53], [-7.55, 1.44, 24.44], [-8.74, 3.61, 7.27], [-7.49, 2.89, 7.27], [-7.52, 2.88, 10.59], [-8.77, 3.6, 10.59], [-8.76, 3.61, 13.96], [-7.51, 2.89, 13.96], [-7.51, 2.89, 17.2], [-8.76, 3.61, 17.2], [-8.76, 3.6, 20.56], [-7.51, 2.88, 20.59], [-7.54, 2.89, 24.4], [-8.74, 3.61, 23.99], [-4.99, 1.44, 7.27], [-3.74, 0.72, 7.27], [-3.76, 0.71, 10.59], [-5.01, 1.44, 10.59], [-5.0, 1.44, 13.96], [-3.75, 0.72, 13.96], [-3.75, 0.72, 17.2], [-5.0, 1.44, 17.2], [-5.01, 1.44, 20.56], [-3.76, 0.72, 20.52], [-3.78, 0.73, 23.88], [-5.01, 1.45, 24.17], [-6.24, 3.61, 7.27], [-4.99, 2.89, 7.27], [-5.01, 2.88, 10.59], [-6.27, 3.6, 10.59], [-6.26, 3.61, 13.96], [-5.0, 2.89, 13.96], [-5.0, 2.89, 17.2], [-6.26, 3.61, 17.2], [-6.26, 3.6, 20.59], [-5.01, 2.88, 20.56], [-4.98, 2.89, 24.19], [-6.23, 3.6, 24.57], [-2.49, 1.44, 7.27], [-1.23, 0.72, 7.27], [-1.26, 0.71, 10.59], [-2.51, 1.44, 10.59], [-2.5, 1.44, 13.96], [-1.25, 0.72, 13.96], [-1.25, 0.72, 17.2], [-2.5, 1.44, 17.2], [-2.51, 1.44, 20.48], [-1.26, 0.72, 20.46], [-1.27, 0.73, 23.66], [-2.53, 1.45, 23.71], [-3.74, 3.61, 7.27], [-2.49, 2.89, 7.27], [-2.51, 2.88, 10.59], [-3.76, 3.6, 10.59], [-3.75, 3.61, 13.96], [-2.5, 2.89, 13.96], [-2.5, 2.89, 17.2], [-3.75, 3.61, 17.2], [-3.76, 3.6, 20.52], [-2.51, 2.88, 20.48], [-2.53, 2.89, 23.7], [-3.79, 3.62, 23.79], [-12.49, 1.44, 7.27], [-11.24, 0.72, 7.27], [-11.27, 0.71, 10.59], [-0.01, 1.44, 10.59], [0.0, 1.44, 13.96], [-11.26, 0.72, 13.96], [-11.26, 0.72, 17.2], [0.0, 1.44, 17.2], [-0.01, 1.44, 20.46], [-11.26, 0.72, 20.48], [-11.26, 0.73, 23.71], [-0.01, 1.45, 23.65], [-1.23, 3.61, 7.27], [-12.49, 2.89, 7.27], [-0.01, 2.88, 10.59], [-1.26, 3.6, 10.59], [-1.25, 3.61, 13.96], [0.0, 2.89, 13.96], [0.0, 2.89, 17.2], [-1.25, 3.61, 17.2], [-1.26, 3.6, 20.46], [-0.0, 2.88, 20.46], [-0.01, 2.89, 23.64], [-1.27, 3.61, 23.63], [-6.23, 3.58, 48.4], [-1.49, 1.41, 48.39], [-3.2, 3.58, 48.71], [-3.08, 1.41, 46.45], [-4.71, 3.58, 46.38], [-6.2, 1.41, 46.31], [-6.24, 3.58, 44.2], [-1.53, 1.41, 44.21], [-3.1, 3.58, 44.25], [-3.1, 1.41, 42.08], [-4.66, 3.58, 42.08], [-6.22, 1.41, 42.08], [-6.23, 3.58, 39.93], [-1.53, 1.41, 39.92], [-3.09, 3.58, 39.92], [-3.1, 1.41, 37.77], [-4.66, 3.58, 37.77], [-6.22, 1.41, 37.77], [-6.23, 3.58, 35.62], [-1.53, 1.41, 35.61], [-3.09, 3.58, 35.61], [-3.1, 1.41, 33.46], [-4.66, 3.58, 33.46], [-6.22, 1.41, 33.46], [-6.22, 3.58, 31.29], [-1.54, 1.41, 31.33], [-3.1, 3.58, 31.3], [-3.08, 1.41, 29.11], [-4.7, 3.58, 29.16], [-6.23, 1.41, 29.1], [-6.2, 3.58, 26.96], [-1.43, 1.41, 27.15], [-3.17, 3.57, 26.97], [-12.48, 3.58, 48.4], [-7.74, 1.41, 48.39], [-9.46, 3.58, 48.71], [-9.34, 1.41, 46.45], [-10.96, 3.58, 46.38], [-12.46, 1.41, 46.31], [-12.49, 3.58, 44.2], [-7.79, 1.41, 44.21], [-9.35, 3.58, 44.25], [-9.35, 1.41, 42.08], [-10.92, 3.58, 42.08], [-12.48, 1.41, 42.08], [-12.48, 3.58, 39.93], [-7.79, 1.41, 39.92], [-9.35, 3.58, 39.92], [-9.35, 1.41, 37.77], [-10.92, 3.58, 37.77], [-12.48, 1.41, 37.77], [-12.48, 3.58, 35.62], [-7.79, 1.41, 35.61], [-9.35, 3.58, 35.61], [-9.35, 1.41, 33.46], [-10.92, 3.58, 33.46], [-12.48, 1.41, 33.46], [-12.5, 3.58, 31.34], [-7.78, 1.41, 31.27], [-9.33, 3.58, 31.32], [-9.3, 1.42, 29.1], [-10.94, 3.58, 29.21], [-12.44, 1.41, 29.24], [-12.45, 3.57, 27.17], [-7.66, 1.46, 26.86], [-9.47, 3.6, 26.99]], "largest_force_eV_per_A": 0.048}, "notes_on_the_results": {"warnings": ["Alone, the slab of TaRuSb has states deep in its gap, as a face that isn't fully reconstructed does. Its bare levels, the dipole and the work may therefore be far from a real surface's, and so may the line-up where the crystals hardly bond."]}, "run_times": ["structure search with the learned potential PET-MAD and D3 (186 atoms): 759 s on 16 vCPUs (AMD EPYC).", "r²SCAN+rVV10 potentials and edges of a bulk crystal in our DFT code, 2 runs (3 to 4 atoms): 3 to 5 s each on 16 vCPUs (AMD EPYC).", "HSE06 band edges of a bulk crystal in our DFT code, 2 runs (3 to 4 atoms): 4 to 8 s each on 16 vCPUs (AMD EPYC).", "r²SCAN+rVV10 relaxation of a slab in our DFT code, 3 runs (66 to 186 atoms): 111 to 1,281 s each on 16 vCPUs (Intel Xeon).", "r²SCAN+rVV10 single point of a slab in our DFT code, 3 runs (66 to 186 atoms): 42 to 308 s each on 16 vCPUs (Intel Xeon)."]}